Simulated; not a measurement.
{"material": "amorphous As₂₂Si₇Te₇₁", "family": "chalcogenide glasses", "design": {"Ge": 0, "As": 22, "Sb": 0, "Si": 7, "Ga": 0, "chalcogens": {"Te": 100}}, "nominal_atomic_percent": {"As": 22, "Si": 7, "Te": 71.0}, "method": "One small cell of this glass, which a learned potential quenched from the melt. r²SCAN-D3 in the DFT code relaxed the atoms without spin, in a cell whose volume the potential had set, and HSE06 was run on the result. A gap lies between a cell's highest filled and lowest empty levels at Γ. The gap without tail states leaves about four orbitals per hundred atoms out of each band. The formation energy is from the elements' crystals, with no correction. The quench is many orders of magnitude faster than any real melt's, and the glass has no hydrogen or pores, so a deposited film may be denser or lighter. This composition may crystallise or unmix when it is really melted. In tests r²SCAN-D3 lowered the potential's resting cells by 20 to 75 meV/atom, so the potential's structures are approximate.", "check_against_measurements": "None of these values has been checked against measurements.", "atoms_in_the_cell": {"As": 18, "Si": 6, "Te": 58}, "shows_crystalline_order": false, "formation_energy_ev_per_atom": 0.087, "r2scan_gap_ev": 0.529, "r2scan_gap_without_tail_states_ev": 1.045, "hse06_gap_ev": 0.829, "hse06_gap_without_tail_states_ev": 1.408, "relaxation": {"converged": true, "steps": 28, "energy_change_ev": -3.38, "largest_force_left_ev_per_angstrom": 0.058}, "structure_from_the_learned_potential": {"cubic_cell_side_angstrom": 14.071, "positions_angstrom": {"As": [[4.13, 0.13, 1.706], [3.304, 0.29, 12.289], [3.433, 2.879, 9.67], [4.778, 8.453, 3.114], [2.23, 1.063, 0.375], [0.739, 12.777, 6.344], [11.056, 11.573, 3.123], [1.973, 11.58, 9.974], [12.479, 9.895, 0.239], [10.09, 4.466, 10.427], [9.466, 11.694, 0.991], [1.546, 1.671, 4.234], [12.974, 0.501, 6.318], [2.68, 13.911, 7.442], [2.964, 7.101, 2.065], [9.234, 3.012, 13.293], [3.722, 10.682, 3.507], [3.272, 5.124, 10.79]], "Si": [[5.31, 11.179, 11.281], [1.191, 8.176, 3.261], [11.533, 2.399, 13.044], [9.679, 10.252, 6.407], [2.024, 1.95, 6.572], [10.769, 3.651, 2.292]], "Te": [[9.491, 5.831, 2.014], [0.829, 4.209, 4.027], [9.984, 9.179, 0.525], [9.362, 1.571, 8.125], [3.072, 3.614, 0.282], [12.525, 6.579, 7.516], [8.941, 2.336, 5.395], [4.556, 9.007, 10.204], [12.017, 10.636, 5.585], [7.629, 6.47, 12.053], [7.642, 10.456, 12.101], [1.289, 4.497, 12.423], [13.009, 7.176, 2.714], [1.345, 10.533, 2.4], [13.528, 6.795, 10.103], [11.552, 3.439, 4.654], [6.074, 10.647, 7.904], [7.223, 4.957, 5.668], [1.126, 13.889, 10.912], [4.527, 13.557, 5.6], [13.959, 11.294, 8.366], [8.749, 0.975, 11.554], [11.509, 13.939, 12.859], [3.8, 3.624, 7.179], [10.146, 5.312, 7.898], [4.191, 1.751, 3.864], [9.685, 13.544, 4.273], [3.833, 11.936, 13.225], [12.344, 3.174, 10.789], [2.071, 6.528, 8.947], [13.949, 2.497, 7.733], [3.45, 5.233, 3.876], [3.129, 10.124, 6.035], [6.873, 5.185, 2.919], [5.997, 2.723, 10.391], [1.274, 8.088, 5.786], [6.661, 5.329, 9.667], [8.014, 12.142, 6.16], [5.814, 1.718, 0.453], [9.35, 11.744, 10.199], [9.927, 9.414, 8.781], [7.128, 13.629, 13.331], [12.796, 13.572, 2.845], [10.738, 6.755, 11.517], [6.658, 7.736, 6.453], [13.588, 7.52, 0.032], [7.204, 11.486, 2.336], [9.221, 1.799, 1.587], [5.422, 6.042, 13.749], [13.791, 13.171, 0.322], [3.583, 8.0, 12.706], [1.054, 9.843, 11.774], [12.403, 10.479, 11.728], [5.583, 12.945, 9.504], [11.334, 13.695, 8.234], [12.859, 3.466, 0.828], [6.167, 9.281, 1.007], [8.832, 8.409, 4.896]]}}, "structure_relaxed_by_dft": {"cubic_cell_side_angstrom": 14.071, "positions_angstrom": {"As": [[3.874, 14.056, 1.578], [3.405, 0.441, 12.105], [3.924, 2.659, 9.428], [4.782, 8.08, 2.713], [2.342, 1.296, 0.131], [0.641, 12.662, 6.591], [11.179, 11.689, 3.419], [1.779, 11.862, 10.283], [12.227, 9.589, 0.382], [10.156, 4.983, 10.946], [9.19, 11.818, 1.401], [1.445, 1.576, 4.224], [12.954, 0.414, 6.659], [2.586, 13.829, 7.567], [2.64, 6.982, 2.164], [9.102, 2.867, 13.451], [4.082, 10.142, 3.854], [3.417, 4.9, 10.392]], "Si": [[5.281, 11.23, 11.128], [1.062, 8.33, 3.383], [11.438, 2.343, 13.123], [9.833, 10.272, 6.472], [2.003, 1.796, 6.528], [10.736, 3.607, 2.343]], "Te": [[9.549, 5.707, 1.504], [0.724, 4.093, 3.886], [9.636, 9.379, 0.631], [10.244, 2.139, 8.442], [3.364, 3.698, 0.058], [12.614, 6.243, 7.566], [8.876, 2.406, 5.997], [4.139, 9.196, 10.025], [12.185, 10.661, 5.679], [7.477, 7.04, 10.823], [7.604, 10.526, 11.929], [1.511, 4.281, 12.141], [12.845, 7.464, 3.012], [1.747, 10.724, 2.869], [13.98, 6.914, 9.873], [11.207, 3.56, 4.827], [5.095, 11.056, 7.648], [7.064, 5.336, 5.188], [1.097, 0.245, 10.89], [4.349, 13.109, 5.766], [13.893, 11.211, 8.647], [8.392, 0.834, 11.85], [11.519, 13.865, 12.976], [4.059, 3.212, 6.849], [9.986, 5.678, 8.396], [3.996, 1.554, 3.704], [9.889, 13.666, 4.637], [3.827, 12.03, 13.093], [12.208, 3.296, 10.89], [2.119, 5.852, 8.346], [14.068, 2.6, 7.715], [3.154, 5.355, 4.19], [3.721, 8.64, 6.047], [6.976, 5.084, 2.444], [6.502, 3.031, 9.708], [0.944, 8.349, 5.916], [6.472, 5.545, 8.583], [8.106, 12.139, 6.127], [6.193, 1.211, 1.338], [9.239, 11.831, 9.988], [9.957, 9.414, 8.828], [7.248, 13.202, 13.759], [12.8, 13.727, 3.073], [11.302, 7.361, 11.42], [6.894, 8.058, 5.783], [12.521, 6.983, 0.033], [6.905, 11.272, 2.577], [9.394, 1.57, 1.7], [5.876, 6.123, 12.736], [13.633, 13.127, 0.535], [3.651, 7.962, 12.52], [0.969, 10.545, 12.412], [12.301, 10.373, 11.898], [5.596, 13.143, 9.568], [11.647, 13.693, 8.811], [12.879, 3.3, 0.958], [5.562, 9.596, 0.643], [9.595, 8.255, 5.051]]}}, "run_times": ["a learned potential's quench at 0.5 K/ps in LAMMPS, 4 melts to a run, 4 runs (400 atoms): 4,513 to 5,137 s each on 4 vCPUs (Intel Xeon).", "a learned potential's quench of 6 small cells in LAMMPS (82 atoms): 162 s on 4 vCPUs (Intel Xeon).", "r²SCAN-D3 relaxation, 6 runs (80 to 82 atoms): 245 to 471 s each on 16 vCPUs (AMD EPYC, Intel Xeon).", "r²SCAN-D3 single point, 6 runs (80 to 82 atoms): 10 to 17 s each on 16 vCPUs (AMD EPYC, Intel Xeon).", "HSE06 single point, 6 runs (80 to 82 atoms): 35 to 65 s each on 16 vCPUs (AMD EPYC, Intel Xeon)."]}